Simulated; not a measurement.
{"formula": "Sc5Ga2Ge2", "space_group": "Cmce", "property": "Bader charges", "method": {"name": "r²SCAN, with Bader's analysis of the density", "program": "our DFT code", "known_error": "In our tests on over 100 crystals, our DFT code's and VASP's mean charges of an element differed by 0.01 e in the median, and by about 0.3 e at most, in perchlorates, where our DFT code's match a calculation with all the electrons."}, "notes": ["A Bader charge is not an oxidation state: in a salt it's usually smaller, and in an alloy it also counts how the atoms share the space.", "Our own script averages the atoms' charges, and gives any maximum of the density on a bond between two like atoms of a non-metal or metalloid to those atoms.", "Electrons between the atoms, as in an electride, count as an atom's unless the density has a maximum there."], "values": {"mean_charges_e": {"Sc": 1.5, "Ga": -1.79, "Ge": -1.97}, "mean_basin_volumes_Å3": {"Sc": 12.3, "Ga": 28.2, "Ge": 32.1}}, "structure": {"cell": {"a": 13.943, "b": 7.274, "c": 7.185}, "sites": [["Sc", "4a", 0, 0, 0], ["Sc", "16g", 0.1401, 0.1743, 0.3285], ["Ga", "8f", 0, 0.1239, 0.6237], ["Ge", "8d", 0.2046, 0, 0]], "relaxed_in": "r²SCAN", "starting_structure": "a guess, made by putting other elements into a known structure and scaling its cell"}, "ground_state": {"method": "r²SCAN", "program": "our DFT code", "energy_above_hull_meV_per_atom": 43, "magnetic_order": "none"}, "run_times": {"this_property": ["Our DFT code, r²SCAN single point with Bader charges (18 atoms, 256 k-points): 26 s on 16 vCPUs (Intel Xeon)."]}}